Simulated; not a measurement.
{"formula": "Na4MgSi2Te6", "space_group": "C2", "property": "orbital make-up of the electronic states", "method": {"name": "r²SCAN+rVV10, with Löwdin's projections of the states", "program": "our DFT code", "known_error": "In our tests on 61 crystals, our DFT code and VASP agreed within 0.05 eV on a centre and 1 point on a share nine times in ten, but another choice of orbitals often changes a share by 10 to 60% of itself, and typically moves a centre by 0.1 eV, or by 0.3 for an early metal's d and 0.7 for a metal's p."}, "notes": ["Our DFT code projects the states on free atoms' orbitals, made orthogonal by Löwdin's method, and our own script averages over energy, so counts and shares are approximate.", "A shell's centre is the mean energy of the middle 80% of its filled states, over all its element's atoms, and its marks are the means around their 10% and 90% points. Its count includes its share of the bonds, so a formally empty shell has one too.", "Energies are from the valence-band top, and states are counted down to −17 eV. A shell may have gaps between its marks, so its centre is a mean and needn't be a level. Weight in a distant band can pull a mark far out, and the centre too.", "The shares of the highest filled and the lowest empty state are means over any states that are degenerate with them. Those within 0.3 eV can differ, since a flatter band nearby can outweigh that state.", "These states are calculated without spin–orbit coupling, which would split Te 5p.", "The remaining notes are on the crystal's structure and ground state.", "The gap in r²SCAN+rVV10 is typically 20 to 30% too narrow, by our tests.", "With spin–orbit coupling a gap in r²SCAN+rVV10 is usually too narrow, so it needn't be nearer the real one than the gap without."], "caution": "Some of these results are doubtful; see the notes after them.", "values": {"filled_shells": {"Si 3p": {"electrons_per_atom": 2.5, "centre_eV": null, "lower_mark_eV": null, "upper_mark_eV": -1.4}, "Te 5s": {"electrons_per_atom": 1.8, "centre_eV": -10.21, "lower_mark_eV": -11.4, "upper_mark_eV": -6.5}, "Te 5p": {"electrons_per_atom": 4.8, "centre_eV": -1.57, "lower_mark_eV": -3.8, "upper_mark_eV": -0.3}}, "shares_within_0.3_eV_of_the_valence_band_top_percent": {"Te 5p": 94, "Si 3p": 2, "the rest": 3}, "shares_within_0.3_eV_of_the_conduction_band_bottom_percent": {"Te 5p": 41, "Si 3p": 10, "Te 5s": 4, "the rest": 46}, "shares_of_the_highest_filled_state_percent": {"Te 5p": 98, "the rest": 2}, "shares_of_the_lowest_empty_state_percent": {"Te 5p": 46, "Te 5s": 5, "Si 3p": 4, "the rest": 45}}, "structure": {"cell": {"a": 8.123, "b": 12.818, "c": 7.574, "beta": 107.07}, "sites": [["Na", "2a", 0, 0, 0], ["Na", "2a", 0, 0.3063, 0], ["Na", "2a", 0, 0.6277, 0], ["Na", "2b", 0, 0.4625, 0.5], ["Mg", "2b", 0, 0.8172, 0.5], ["Si", "4c", 0.1506, 0.1431, 0.5545], ["Te", "4c", 0.2268, 0.975, 0.7343], ["Te", "4c", 0.2373, 0.654, 0.7206], ["Te", "4c", 0.2357, 0.7994, 0.2498]], "relaxed_in": "r²SCAN+rVV10", "starting_structure": "a guess, made by putting other elements into another crystal's structure, and relaxing or resizing it with learned potentials"}, "ground_state": {"method": "r²SCAN+rVV10", "program": "our DFT code", "energy_above_hull_meV_per_atom": 0, "magnetic_order": "none"}, "notes_on_the_results": {"notes": ["Part of Si 3p lies far down, among the s bands, which pull its lower mark down to −10.3 eV, and can pull its centre too, which comes out at −4.34 eV, so neither is given as a value.", "The rest of the states lies in shells that aren't named, such as most elements' outer s, or in no orbital, as between the atoms. At the conduction-band bottom it is so large that the named shells are a poor description. Most metals' empty p shells aren't projected on, so their neighbours' counts and shares take in part of that weight."]}, "run_times": {"this_property": ["Our DFT code, r²SCAN+rVV10 single point with density of states (13 atoms, 4×4×4 k-mesh, 648-point k-mesh for the density of states): 56 s on 16 vCPUs (AMD EPYC)."]}}